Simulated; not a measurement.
{"material": "Pnma NiGe(101) on P6₃mc PbI₂(0001) [4H polytype]", "family": "metals on semiconductors and insulators", "design": {"substrate": "PbI2", "film": "NiGe", "fit": 1}, "method": "One abrupt interface between two stoichiometric slabs in vacuum, at 0 K, with the film strained to the substrate. Indices are on the axes of each space group's standard setting. Each crystal was relaxed beforehand in r²SCAN+rVV10 in VASP. The learned potential PET-MAD ranked its faces and endings, and with D3 chose the arrangement, and but for magnetic metals and some other magnets set the film's thinning and inner displacements and each slab's far face, which DFT holds as they are. r²SCAN+rVV10 in our DFT code (PAW, 480 eV, dipole correction) relaxed up to 6 Å on each side of the interface, and the same atoms of each slab alone, for up to three pairs of endings. The values are those of the pair with the highest work of separation less the cost of its two cuts, which is the potential's less what the bare slabs gain in DFT. Band edges are those of the unstrained bulk crystals in HSE06, plus any spin–orbit shift, lined up by the atoms' potentials in each slab's middle, and followed to the interface along any field there. The spin–orbit shifts of PbI₂ are HSE06's own, on that build. They're how far the whole zone's edges move, against the mean potential, when the coupling is turned on.", "check_against_measurements": {"summary": "The barriers were compared with published measurements on 249 pairs, whatever face was measured and with a pair's two barriers related by its measured gap, and were 0.45 eV off for electrons and 0.53 for holes (root mean square), with the largest misses on wide gaps. Their differences between two substrates under one metal beat predicting none, though for electrons only narrowly without the gaps of over 5 eV, but those between two metals on one substrate didn't: they were 0.44 eV off against 0.38, though 70% of those measured at 0.2 eV or more had the right sign. The works were compared with those of 62 pairs, mostly from liquid drops on ceramics or glass and then raised by 28% (the median by which the solid metals' calculated surface energies exceed their liquids' measured surface tensions), and were 0.76 J/m² too high on average, most of all on nitrides, SiC and diamond, and their differences were worse than predicting none (1.04 against 0.54 J/m²). The dipole is unchecked. Where two metals' barriers were calculated to differ by 0.65 eV or more, the measured difference was typically a third of that, so a ranking of metals is the calculation's, and may not hold in real contacts. The 25 electron barriers that were calculated at 0.6 eV or less, with 1.5 eV or more for holes, were 0.5 eV too low on average. About a fifth of the library was added after this comparison: most of its magnets, ordered alloys and semimetals, every crystal of over 24 atoms, and those with Pr, Nd or a noble gas. Eleven electron barriers with those metals, seven of them Cr's, were then 0.77 eV off, or 0.43 without Cr on BN, which was 2.2 eV too low. Three more were stopped unfinished.", "properties": {"electron barrier": {"bar": "missed, with an error in a change of substrate of 0.63 eV, against a bar of 0.40 and 1.31 for predicting no change", "least_change_taken_as_resolved": "0.65 eV"}, "hole barrier": {"bar": "missed, with an error in a change of substrate of 0.80 eV, against a bar of 0.40 and 1.71 for predicting no change", "least_change_taken_as_resolved": "0.8 eV"}}, "failed": {"a barrier's change between two metals on one substrate": "an error of 0.44 eV, against a bar of 0.40 and 0.38 for predicting no change", "work of separation": "an error in a change of 1.04 J/m², against a bar of 0.45 and 0.54 for predicting no change"}}, "known_limit": "Against measurements of liquid metals on crystals with a gap, this method's works of separation did worse than predicting no change. They are those of ideal, clean faces, and can be many times the measured ones, above all on diamond, SiC and nitrides.", "warnings": ["Nothing tests how far the two crystals would react in time, or whether this interface could be grown. Other faces, endings or oxygen contents can give very different values."], "caution": "Some of these results are doubtful; see the notes after them.", "substrate": {"formula": "PbI2", "space_group": "P6_3mc", "lattice_lengths_A": [4.57, 4.57, 14.122], "face": "(0001)", "cells_in_the_ending": 1, "outer_planes_before_relaxing": "I, Pb at 1.9 Å", "on_the_relaxed_bare_face": "each element's outermost atom lies at a depth of 0.0 Å for I and 1.9 Å for Pb", "hse06_gap_eV": 2.05, "r2scan_rvv10_gap_without_spin_orbit_coupling_eV": 2.59, "spin_orbit_coupling_included": true, "bare_ionisation_energy_eV": 6.45, "bare_electron_affinity_eV": 4.4}, "film": {"formula": "NiGe", "space_group": "Pnma", "lattice_lengths_A": [5.315, 3.426, 5.777], "face": "(101)", "cells_in_the_ending": 1, "outer_planes_before_relaxing": "Ni₂Ge, Ge at 0.8 Å, Ge at 1.6 Å, Ni₂Ge at 2.4 Å", "on_the_relaxed_bare_face": "each element's outermost atom lies at a depth of 0.0 Å for Ge and 0.1 Å for Ni", "note": "The lattice lengths are the unstrained crystal's, and the bare levels the strained film's.", "bare_work_function_eV": 4.71}, "fit": "4 cells of NiGe(101) on 6 of PbI₂(0001), with [10-1] along [1-100], in 108.5 Å² and 168 atoms; the film is strained by +0.8% and +0.1% in the plane and +0.0% along its normal", "values": {"electron_barrier_eV": -0.0, "hole_barrier_eV": 2.05, "work_of_separation_J_per_m2": 0.62, "shortest_distance_across_A": 2.56, "interface_dipole_eV": 0.31}, "standard_errors": {}, "definitions": {"electron_barrier_eV": "The substrate's conduction edge less the Fermi level.", "hole_barrier_eV": "The Fermi level less the substrate's valence edge.", "work_of_separation_J_per_m2": "The energy to part the interface into two relaxed slabs, with the film still strained.", "shortest_distance_across_A": "The shortest distance between an atom of the substrate and one of the film.", "interface_dipole_eV": "How far joining raises the film's levels against the substrate's, from where a common vacuum level puts them."}, "search": ["the learned potential PET-MAD, with D3's dispersion, relaxed 32 placings of 2 pairs of endings, and has a work of separation of 0.68 J/m² for this one", "PbI₂ ends, before relaxing and in one cell of its face, in I, Pb at 1.9 Å", "NiGe ends, before relaxing and in one cell of its face, in Ni₂Ge, Ge at 0.8 Å, Ge at 1.6 Å, Ni₂Ge at 2.4 Å", "this PbI₂ is the 4H polytype, with four planes of anions to a repeat"], "other_endings": ["in the same DFT with NiGe ending in Ge, Ni₂Ge at 0.8 Å, Ni₂Ge at 2.3 Å, which ranks 0.26 J/m² behind: electron barrier 0.37 eV, hole barrier 1.68 eV, dipole +0.23 eV and work of separation 0.25 J/m², with a bare work function of 5.00 eV for NiGe and Ge–I nearest across (its joined cell's furthest atom, of Ge, moved 0.22 Å)"], "bonding": "shortest distance across 2.56 Å (Ni–Pb, the film's atom first); contacts within 1.17 times their covalent radii and 0.7 Å of both atoms' shortest: Ni–Pb 0.9 per nm² at 2.56 Å, Ni–I 6.5 per nm² at 2.58–2.65 Å", "structure": {"cell_A": [[0.0, 7.915, 0.0], [-13.709, 0.0, 0.0], [0.0, 0.0, 51.2]], "symbols": "I Pb I I Pb I I Pb I I Pb I I Pb I I Pb I I Pb I I Pb I I Pb I I Pb I I Pb I I Pb I I Pb I I Pb I I Pb I I Pb I I Pb I I Pb I I Pb I I Pb I I Pb I I Pb I I Pb I I Pb I Ni Ni Ge Ge Ge Ge Ni Ni Ni Ni Ge Ge Ge Ge Ni Ni Ni Ni Ge Ge Ge Ge Ni Ni Ni Ni Ge Ge Ge Ge Ni Ni Ni Ni Ge Ge Ge Ge Ni Ni Ni Ni Ge Ge Ge Ge Ni Ni Ni Ni Ge Ge Ge Ge Ni Ni Ni Ni Ge Ge Ge Ge Ni Ni Ni Ni Ge Ge Ge Ge Ni Ni Ni Ni Ge Ge Ge Ge Ni Ni Ni Ni Ge Ge Ge Ge Ni Ni Ni Ni Ge Ge Ge Ge Ni Ni", "substrate_atoms": 72, "positions_from_the_learned_potential_A": [[-9.14, 2.63, 6.82], [-6.86, 1.31, 8.7], [-9.14, 7.91, 10.58], [-6.85, 1.32, 13.91], [-9.14, 2.64, 15.79], [-9.14, 0.0, 17.67], [-9.14, 2.64, 20.97], [-6.85, 1.32, 22.85], [-9.14, 0.0, 24.73], [-6.94, 1.35, 27.93], [-9.21, 2.74, 29.74], [-8.44, 0.28, 31.78], [-11.43, 6.59, 6.82], [-9.14, 5.27, 8.7], [-11.43, 3.95, 10.58], [-9.14, 5.28, 13.91], [-11.42, 6.6, 15.79], [-11.42, 3.96, 17.67], [-11.42, 6.6, 20.97], [-9.14, 5.28, 22.85], [-11.42, 3.96, 24.73], [-9.32, 5.41, 28.19], [-11.43, 6.97, 31.9], [-11.43, 3.44, 32.16], [-4.57, 2.63, 6.82], [-2.29, 1.31, 8.7], [-4.57, 7.91, 10.58], [-2.28, 1.32, 13.91], [-4.57, 2.64, 15.79], [-4.57, 0.0, 17.67], [-4.57, 2.64, 20.97], [-2.28, 1.32, 22.85], [-4.57, 0.0, 24.73], [-2.2, 1.35, 27.93], [-4.58, 2.61, 29.7], [-4.57, 0.05, 31.64], [-6.86, 6.59, 6.82], [-4.57, 5.27, 8.7], [-6.86, 3.95, 10.58], [-4.57, 5.28, 13.91], [-6.85, 6.6, 15.79], [-6.85, 3.96, 17.67], [-6.85, 6.6, 20.97], [-4.57, 5.28, 22.85], [-6.85, 3.96, 24.73], [-4.57, 5.18, 27.8], [-6.84, 6.54, 29.62], [-6.74, 3.93, 31.72], [-0.0, 2.63, 6.82], [-11.42, 1.31, 8.7], [-0.0, 7.91, 10.58], [-11.42, 1.32, 13.91], [-13.71, 2.64, 15.79], [0.0, 0.0, 17.67], [-13.71, 2.64, 20.97], [-11.42, 1.32, 22.85], [0.0, 0.0, 24.73], [-11.43, 1.18, 28.28], [-13.66, 2.75, 29.74], [-0.71, 0.29, 31.78], [-2.29, 6.59, 6.82], [-0.0, 5.27, 8.7], [-2.29, 3.95, 10.58], [-13.71, 5.28, 13.91], [-2.28, 6.6, 15.79], [-2.28, 3.96, 17.67], [-2.28, 6.6, 20.97], [-13.71, 5.28, 22.85], [-2.28, 3.96, 24.73], [-13.54, 5.41, 28.19], [-2.31, 6.54, 29.62], [-2.41, 3.93, 31.72], [-4.57, 0.29, 44.25], [-2.86, 4.24, 44.2], [-4.58, 5.88, 44.38], [-4.58, 2.61, 43.77], [-2.86, 0.54, 42.77], [-2.86, 5.24, 42.13], [-4.57, 6.87, 41.98], [-2.86, 2.88, 41.97], [-4.57, 4.62, 40.51], [-2.86, 0.63, 40.45], [-4.57, 2.3, 40.4], [-4.58, 6.98, 39.69], [-2.86, 4.87, 38.88], [-2.87, 1.66, 38.17], [-4.57, 3.32, 38.11], [-2.87, 7.24, 38.06], [-4.58, 1.1, 36.57], [-2.85, 4.99, 36.58], [-4.58, 6.66, 36.45], [-4.58, 3.44, 35.77], [-2.86, 1.4, 34.82], [-2.87, 6.05, 34.37], [-4.58, 7.69, 34.28], [-2.86, 3.72, 34.25], [-8.0, 0.29, 44.25], [-6.29, 4.24, 44.2], [-8.0, 5.88, 44.38], [-8.0, 2.61, 43.77], [-6.28, 0.54, 42.77], [-6.29, 5.24, 42.13], [-8.0, 6.87, 41.98], [-6.29, 2.88, 41.97], [-8.0, 4.62, 40.51], [-6.29, 0.63, 40.45], [-8.0, 2.3, 40.4], [-8.0, 6.98, 39.69], [-6.29, 4.87, 38.88], [-6.28, 1.66, 38.17], [-8.0, 3.32, 38.1], [-6.28, 7.24, 38.06], [-7.99, 1.09, 36.58], [-6.3, 4.99, 36.58], [-8.01, 6.66, 36.46], [-8.02, 3.43, 35.76], [-6.29, 1.4, 34.82], [-6.28, 6.05, 34.37], [-7.99, 7.68, 34.32], [-6.29, 3.72, 34.25], [-11.43, 0.29, 44.25], [-9.72, 4.24, 44.2], [-11.43, 5.88, 44.38], [-11.43, 2.61, 43.77], [-9.71, 0.54, 42.77], [-9.71, 5.24, 42.13], [-11.43, 6.87, 41.98], [-9.72, 2.88, 41.97], [-11.43, 4.62, 40.51], [-9.71, 0.63, 40.45], [-11.43, 2.3, 40.4], [-11.43, 6.98, 39.69], [-9.71, 4.87, 38.9], [-9.69, 1.65, 38.19], [-11.43, 3.31, 38.18], [-9.71, 7.24, 38.09], [-11.43, 1.05, 36.66], [-9.71, 4.97, 36.61], [-11.43, 6.61, 36.52], [-11.43, 3.4, 35.9], [-9.76, 1.34, 34.87], [-9.68, 5.99, 34.36], [-11.43, 7.63, 34.42], [-9.79, 3.65, 34.29], [-1.15, 0.29, 44.25], [-13.15, 4.24, 44.2], [-1.15, 5.88, 44.38], [-1.15, 2.61, 43.77], [-13.14, 0.54, 42.77], [-13.14, 5.24, 42.13], [-1.14, 6.87, 41.98], [-13.14, 2.88, 41.97], [-1.15, 4.62, 40.51], [-13.14, 0.63, 40.45], [-1.15, 2.3, 40.4], [-1.15, 6.98, 39.69], [-13.15, 4.87, 38.9], [-13.17, 1.65, 38.19], [-1.15, 3.32, 38.1], [-13.15, 7.24, 38.08], [-1.15, 1.1, 36.58], [-13.15, 4.98, 36.61], [-1.14, 6.66, 36.46], [-1.13, 3.43, 35.76], [-13.09, 1.34, 34.87], [-13.18, 6.0, 34.36], [-1.16, 7.68, 34.32], [-13.06, 3.66, 34.28]], "relaxed_positions_A": [[-9.14, 2.63, 6.82], [-6.86, 1.31, 8.7], [-9.14, 7.91, 10.58], [-6.85, 1.32, 13.91], [-9.14, 2.64, 15.79], [-9.14, 0.0, 17.67], [-9.14, 2.64, 20.97], [-6.85, 1.32, 22.85], [-9.14, 0.0, 24.73], [-6.97, 1.35, 27.92], [-9.18, 2.74, 29.77], [-8.37, 0.27, 31.81], [-11.43, 6.59, 6.82], [-9.14, 5.27, 8.7], [-11.43, 3.95, 10.58], [-9.14, 5.28, 13.91], [-11.42, 6.6, 15.79], [-11.42, 3.96, 17.67], [-11.42, 6.6, 20.97], [-9.14, 5.28, 22.85], [-11.42, 3.96, 24.73], [-9.34, 5.42, 28.22], [-11.43, 7.22, 31.86], [-11.43, 3.63, 32.19], [-4.57, 2.63, 6.82], [-2.29, 1.31, 8.7], [-4.57, 7.91, 10.58], [-2.28, 1.32, 13.91], [-4.57, 2.64, 15.79], [-4.57, 0.0, 17.67], [-4.57, 2.64, 20.97], [-2.28, 1.32, 22.85], [-4.57, 0.0, 24.73], [-2.17, 1.35, 27.92], [-4.57, 2.59, 29.74], [-4.57, 0.03, 31.66], [-6.86, 6.59, 6.82], [-4.57, 5.27, 8.7], [-6.86, 3.95, 10.58], [-4.57, 5.28, 13.91], [-6.85, 6.6, 15.79], [-6.85, 3.96, 17.67], [-6.85, 6.6, 20.97], [-4.57, 5.28, 22.85], [-6.85, 3.96, 24.73], [-4.57, 5.15, 27.77], [-6.82, 6.53, 29.65], [-6.7, 3.95, 31.73], [-0.0, 2.63, 6.82], [-11.42, 1.31, 8.7], [-0.0, 7.91, 10.58], [-11.42, 1.32, 13.91], [-13.71, 2.64, 15.79], [0.0, 0.0, 17.67], [-13.71, 2.64, 20.97], [-11.42, 1.32, 22.85], [0.0, 0.0, 24.73], [-11.43, 1.26, 28.24], [-13.67, 2.74, 29.77], [-0.78, 0.28, 31.81], [-2.29, 6.59, 6.82], [-0.0, 5.27, 8.7], [-2.29, 3.95, 10.58], [-13.71, 5.28, 13.91], [-2.28, 6.6, 15.79], [-2.28, 3.96, 17.67], [-2.28, 6.6, 20.97], [-13.71, 5.28, 22.85], [-2.28, 3.96, 24.73], [-13.52, 5.42, 28.22], [-2.33, 6.53, 29.65], [-2.45, 3.95, 31.73], [-4.57, 0.28, 44.25], [-2.86, 4.24, 44.2], [-4.58, 5.87, 44.38], [-4.58, 2.6, 43.77], [-2.86, 0.54, 42.77], [-2.86, 5.23, 42.12], [-4.57, 6.86, 41.98], [-2.86, 2.88, 41.97], [-4.57, 4.62, 40.51], [-2.86, 0.62, 40.44], [-4.57, 2.29, 40.4], [-4.58, 6.98, 39.69], [-2.86, 4.86, 38.88], [-2.86, 1.66, 38.18], [-4.57, 3.33, 38.08], [-2.86, 7.24, 38.06], [-4.57, 1.05, 36.58], [-2.84, 4.95, 36.58], [-4.57, 6.62, 36.47], [-4.57, 3.4, 35.75], [-2.86, 1.39, 34.85], [-2.86, 6.05, 34.41], [-4.57, 7.69, 34.3], [-2.84, 3.74, 34.27], [-8.0, 0.28, 44.25], [-6.29, 4.24, 44.2], [-8.0, 5.87, 44.38], [-8.0, 2.6, 43.77], [-6.28, 0.54, 42.77], [-6.29, 5.23, 42.12], [-8.0, 6.86, 41.98], [-6.29, 2.88, 41.97], [-8.0, 4.62, 40.51], [-6.29, 0.62, 40.44], [-8.0, 2.29, 40.4], [-8.0, 6.98, 39.69], [-6.29, 4.86, 38.88], [-6.29, 1.66, 38.18], [-8.01, 3.33, 38.08], [-6.29, 7.24, 38.06], [-8.03, 1.06, 36.58], [-6.31, 4.95, 36.58], [-8.03, 6.63, 36.47], [-8.05, 3.39, 35.74], [-6.29, 1.39, 34.85], [-6.29, 6.05, 34.41], [-7.99, 7.69, 34.34], [-6.31, 3.74, 34.27], [-11.43, 0.28, 44.25], [-9.72, 4.24, 44.2], [-11.43, 5.87, 44.38], [-11.43, 2.6, 43.77], [-9.71, 0.54, 42.77], [-9.71, 5.23, 42.12], [-11.43, 6.86, 41.98], [-9.72, 2.88, 41.97], [-11.43, 4.62, 40.51], [-9.72, 0.62, 40.44], [-11.43, 2.29, 40.4], [-11.43, 6.98, 39.69], [-9.71, 4.88, 38.91], [-9.7, 1.66, 38.22], [-11.43, 3.32, 38.19], [-9.72, 7.24, 38.09], [-11.43, 1.0, 36.69], [-9.73, 4.93, 36.62], [-11.43, 6.59, 36.51], [-11.43, 3.32, 35.92], [-9.8, 1.33, 34.83], [-9.67, 6.0, 34.4], [-11.43, 7.63, 34.39], [-9.84, 3.68, 34.3], [-1.15, 0.28, 44.25], [-13.15, 4.24, 44.2], [-1.15, 5.87, 44.38], [-1.15, 2.6, 43.77], [-13.14, 0.54, 42.77], [-13.14, 5.23, 42.12], [-1.14, 6.86, 41.98], [-13.14, 2.88, 41.97], [-1.15, 4.62, 40.51], [-13.14, 0.62, 40.44], [-1.15, 2.29, 40.4], [-1.15, 6.98, 39.69], [-13.15, 4.88, 38.91], [-13.16, 1.66, 38.22], [-1.14, 3.33, 38.08], [-13.14, 7.24, 38.09], [-1.12, 1.06, 36.58], [-13.13, 4.93, 36.62], [-1.12, 6.63, 36.47], [-1.1, 3.39, 35.74], [-13.06, 1.33, 34.83], [-13.19, 6.0, 34.4], [-1.16, 7.69, 34.34], [-13.01, 3.68, 34.3]], "largest_force_eV_per_A": 0.027}, "notes_on_the_results": {"warnings": ["A negative barrier's size isn't reliable, since the edges were corrected after the charge had settled, and the k-mesh misses the band's extremum. It means that there is little or no barrier, and that the other is about the gap.", "The joined cell has rearranged, moving an atom of Pb in PbI₂ by 2.0 Å, and another search could end elsewhere.", "The comparison with measurements had no search of the whole zone, and took every spin–orbit shift from r²SCAN, so it doesn't test how the edges of PbI₂ are found here."]}, "run_times": ["structure search with the learned potential PET-MAD and D3 (168 atoms): 346 s on 16 vCPUs (AMD EPYC).", "r²SCAN+rVV10 potentials and edges of a bulk crystal in our DFT code (6 atoms): 5 s on 16 vCPUs (AMD EPYC).", "HSE06 band edges of a bulk crystal in our DFT code (6 atoms): 16 s on 16 vCPUs (AMD EPYC).", "r²SCAN+rVV10 relaxation of a slab in our DFT code, 5 runs (72 to 168 atoms): 57 to 1,200 s each on 16 vCPUs (Intel Xeon).", "r²SCAN+rVV10 single point of a slab in our DFT code, 5 runs (72 to 168 atoms): 92 to 727 s each on 16 vCPUs (AMD EPYC, Intel Xeon).", "HSE06 band edges of PbI₂, at listed points and over the zone, in our DFT code (6 atoms): 19 s on 16 vCPUs (Intel Xeon).", "HSE06 band edges of PbI₂ over the zone, without and with spin–orbit coupling, each started from r²SCAN, in our DFT code (6 atoms): 486 s on 16 vCPUs (Intel Xeon)."]}